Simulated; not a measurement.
{"material": "Pm-3m NdCd(110) on P-3m1 Bi₄GeTe₇(0001)", "family": "metals on semiconductors and insulators", "design": {"substrate": "Bi4GeTe7", "film": "NdCd", "fit": 1}, "method": "Our DFT code. r²SCAN+rVV10 with PAW at 480 eV and a dipole correction, on two stoichiometric slabs that meet at one interface, in vacuum. A metal's slab is about 12 Å thick, and another's about 18 to 22 Å, or less in the densest crystals. The learned potential PET-MAD, with D3, thins the strained film, relaxes each slab's far face, and searches the placings of a few stored endings. It moves a magnetic metal, and some other magnets, only as a whole, and those thin as a usual metal does. For up to three pairs of endings, DFT then relaxes up to 6 Å on each side of the interface, with the rest of the film rigid, and the same atoms of each slab alone. The values are those of the pair with the highest work of separation less the cost of its two cuts, which is the potential's less what the bare slabs gain in DFT. Band edges are the unstrained bulk crystals' in HSE06, plus spin–orbit shifts from r²SCAN in VASP where an element is as heavy as Cu (in a magnet, only with Se, Br, Te or I). They are lined up by the atoms' potentials in each slab's middle, and followed to the interface along any field there. Where a metal's carriers enter r²SCAN's own bands, they are read just behind the relaxed atoms. The crystals were relaxed once beforehand in VASP's r²SCAN+rVV10, and PET-MAD ranked their faces.", "check_against_measurements": {"summary": "The barriers were compared with published measurements on 249 pairs, whatever face was measured and with a pair's two barriers related by its measured gap, and were 0.45 eV off for electrons and 0.53 for holes (root mean square), with the largest misses on wide gaps. Their differences between two substrates under one metal beat predicting none, though for electrons only narrowly without the gaps of over 5 eV, but those between two metals on one substrate didn't: they were 0.44 eV off against 0.38, though 70% of those measured at 0.2 eV or more had the right sign. The works were compared with those of 62 pairs, mostly from liquid drops on ceramics or glass and then raised by 28% (the median by which the solid metals' calculated surface energies exceed their liquids' measured surface tensions), and were 0.76 J/m² too high on average, most of all on nitrides, SiC and diamond, and their differences were worse than predicting none (1.04 against 0.54 J/m²). The dipole is unchecked. Where two metals' barriers were calculated to differ by 0.65 eV or more, the measured difference was typically a third of that, so a ranking of metals is the calculation's, and may not hold in real contacts. The 25 electron barriers that were calculated at 0.6 eV or less, with 1.5 eV or more for holes, were 0.5 eV too low on average. About a fifth of the library was added after this comparison: most of its magnets, ordered alloys and semimetals, every crystal of over 24 atoms, and those with Pr, Nd or a noble gas. Eleven electron barriers with those metals, seven of them Cr's, were then 0.77 eV off, or 0.43 without Cr on BN, which was 2.2 eV too low. Three more were stopped unfinished.", "properties": {"electron barrier": {"bar": "missed, with an error in a change of substrate of 0.63 eV, against a bar of 0.40 and 1.31 for predicting no change", "least_change_taken_as_resolved": "0.65 eV"}, "hole barrier": {"bar": "missed, with an error in a change of substrate of 0.80 eV, against a bar of 0.40 and 1.71 for predicting no change", "least_change_taken_as_resolved": "0.8 eV"}}, "failed": {"a barrier's change between two metals on one substrate": "an error of 0.44 eV, against a bar of 0.40 and 0.38 for predicting no change", "work of separation": "an error in a change of 1.04 J/m², against a bar of 0.45 and 0.54 for predicting no change"}}, "known_limit": "Against measurements of liquid metals on crystals with a gap, this method's works of separation did worse than predicting no change. They are those of ideal, clean faces, and can be many times the measured ones, above all on diamond, SiC and nitrides.", "no_result": "The band edges of bulk Bi₄GeTe₇ couldn't be calculated, so no DFT was run on the interface. The electrons did not reach self-consistency.", "run_times": ["structure search with the learned potential PET-MAD and D3 (100 atoms): 151 s on 16 vCPUs (AMD EPYC).", "r²SCAN+rVV10 potentials and edges of a bulk crystal in our DFT code (12 atoms): 7 s on 16 vCPUs (AMD EPYC).", "HSE06 band edges of a bulk crystal in our DFT code (12 atoms): 29 s on 16 vCPUs (AMD EPYC).", "a step, with no result: 416 s on 16 vCPUs (AMD EPYC)."]}